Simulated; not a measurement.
{"material": "I4/mmm SrGa₄(101) on P2₁/c Ba₂TiO₄(010)", "family": "metals on semiconductors and insulators", "design": {"substrate": "Ba2TiO4", "film": "SrGa4", "fit": 1}, "method": "One abrupt interface between two stoichiometric slabs in vacuum, at 0 K, with the film strained to the substrate. Indices are on the axes of each space group's standard setting. Each crystal was relaxed beforehand in r²SCAN+rVV10 in VASP. The learned potential PET-MAD ranked its faces and endings, and with D3 chose the arrangement, and but for magnetic metals and some other magnets set the film's thinning and inner displacements and each slab's far face, which DFT holds as they are. r²SCAN+rVV10 in our DFT code (PAW, 480 eV, dipole correction) relaxed up to 6 Å on each side of the interface, and the same atoms of each slab alone, for up to three pairs of endings. The values are those of the pair with the highest work of separation less the cost of its two cuts, which is the potential's less what the bare slabs gain in DFT. Band edges are those of the unstrained bulk crystals in HSE06, plus any spin–orbit shift from r²SCAN in VASP, lined up by the atoms' potentials in each slab's middle, and followed to the interface along any field there.", "check_against_measurements": {"summary": "The barriers were compared with published measurements on 249 pairs, whatever face was measured and with a pair's two barriers related by its measured gap, and were 0.45 eV off for electrons and 0.53 for holes (root mean square), with the largest misses on wide gaps. Their differences between two substrates under one metal beat predicting none, though for electrons only narrowly without the gaps of over 5 eV, but those between two metals on one substrate didn't: they were 0.44 eV off against 0.38, though 70% of those measured at 0.2 eV or more had the right sign. The works were compared with those of 62 pairs, mostly from liquid drops on ceramics or glass and then raised by 28% (the median by which the solid metals' calculated surface energies exceed their liquids' measured surface tensions), and were 0.76 J/m² too high on average, most of all on nitrides, SiC and diamond, and their differences were worse than predicting none (1.04 against 0.54 J/m²). The dipole is unchecked. Where two metals' barriers were calculated to differ by 0.65 eV or more, the measured difference was typically a third of that, so a ranking of metals is the calculation's, and may not hold in real contacts. The 25 electron barriers that were calculated at 0.6 eV or less, with 1.5 eV or more for holes, were 0.5 eV too low on average. About a fifth of the library was added after this comparison: most of its magnets, ordered alloys and semimetals, every crystal of over 24 atoms, and those with Pr, Nd or a noble gas. Eleven electron barriers with those metals, seven of them Cr's, were then 0.77 eV off, or 0.43 without Cr on BN, which was 2.2 eV too low. Three more were stopped unfinished.", "properties": {"electron barrier": {"bar": "missed, with an error in a change of substrate of 0.63 eV, against a bar of 0.40 and 1.31 for predicting no change", "least_change_taken_as_resolved": "0.65 eV"}, "hole barrier": {"bar": "missed, with an error in a change of substrate of 0.80 eV, against a bar of 0.40 and 1.71 for predicting no change", "least_change_taken_as_resolved": "0.8 eV"}}, "failed": {"a barrier's change between two metals on one substrate": "an error of 0.44 eV, against a bar of 0.40 and 0.38 for predicting no change", "work of separation": "an error in a change of 1.04 J/m², against a bar of 0.45 and 0.54 for predicting no change"}}, "known_limit": "Against measurements of liquid metals on crystals with a gap, this method's works of separation did worse than predicting no change. They are those of ideal, clean faces, and can be many times the measured ones, above all on diamond, SiC and nitrides.", "warnings": ["Only those faces of Ba₂TiO₄ that have small cells were tried, so it may have one of lower energy.", "Nothing tests how far the two crystals would react in time, or whether this interface could be grown. Other faces, endings or oxygen contents can give very different values."], "caution": "Some of these results are doubtful; see the notes after them.", "substrate": {"formula": "Ba2TiO4", "space_group": "P2_1/c", "lattice_lengths_A": [6.095, 7.654, 11.82], "face": "(010)", "cells_in_the_ending": 1, "outer_planes_before_relaxing": "BaO, BaO₂ at 1.4 Å, TiO at 1.8 Å, TiO at 2.2 Å (the cut goes through a plane of Ba₂O₂, and leaves it partly filled, with BaO)", "on_the_relaxed_bare_face": "each element's outermost atom lies at a depth of 0.0 Å for O, 0.1 Å for Ba and 1.6 Å for Ti", "hse06_gap_eV": 5.76, "r2scan_rvv10_gap_without_spin_orbit_coupling_eV": 4.77, "spin_orbit_coupling_included": true, "bare_ionisation_energy_eV": 5.32, "bare_electron_affinity_eV": -0.44}, "film": {"formula": "SrGa4", "space_group": "I4/mmm", "lattice_lengths_A": [4.405, 4.405, 10.643], "face": "(101)", "cells_in_the_ending": 1, "outer_planes_before_relaxing": "Sr, Ga at 1.0 Å, Ga at 1.6 Å, Ga at 2.5 Å", "on_the_relaxed_bare_face": "each element's outermost atom lies at a depth of 0.0 Å for Sr and 0.6 Å for Ga", "note": "The lattice lengths are the unstrained crystal's, and the bare levels the strained film's.", "bare_work_function_eV": 2.3}, "fit": "5 cells of SrGa₄(101) on 2 of Ba₂TiO₄(010), with [10-1] along [001], in 127.7 Å² and 215 atoms; the film is strained by +2.9% and −2.2% in the plane and +0.1% along its normal", "values": {"electron_barrier_eV": 1.3, "hole_barrier_eV": 4.46, "work_of_separation_J_per_m2": 0.72, "shortest_distance_across_A": 2.34, "interface_dipole_eV": 1.44}, "standard_errors": {"electron_barrier_eV": 0.6, "hole_barrier_eV": 0.6, "interface_dipole_eV": 0.52, "shortest_distance_across_A": 0.23}, "definitions": {"electron_barrier_eV": "The substrate's conduction edge less the Fermi level.", "hole_barrier_eV": "The Fermi level less the substrate's valence edge.", "work_of_separation_J_per_m2": "The energy to part the interface into two relaxed slabs, with the film still strained.", "shortest_distance_across_A": "The shortest distance between an atom of the substrate and one of the film.", "interface_dipole_eV": "How far joining raises the film's levels against the substrate's, from where a common vacuum level puts them.", "standard_errors": "Rough allowances for tied endings, a field in a slab, charge in r²SCAN's bands or a semimetal's gap on the k-mesh. They aren't statistical, and leave out the method's own error."}, "search": ["the learned potential PET-MAD, with D3's dispersion, relaxed 48 placings of 3 pairs of endings, and has a work of separation of 0.76 J/m² for this one", "Ba₂TiO₄ ends, before relaxing and in one cell of its face, in BaO, BaO₂ at 1.4 Å, TiO at 1.8 Å, TiO at 2.2 Å (the cut goes through a plane of Ba₂O₂, and leaves it partly filled, with BaO)", "SrGa₄ ends, before relaxing and in one cell of its face, in Sr, Ga at 1.0 Å, Ga at 1.6 Å, Ga at 2.5 Å"], "other_endings": ["in the same DFT with SrGa₄ ending in Ga, Ga at 0.5 Å, Ga at 1.5 Å, Ga at 2.0 Å, which ranks 0.01 J/m² behind: electron barrier 2.50 eV, hole barrier 3.27 eV, dipole +2.49 eV and work of separation 0.72 J/m², with a bare work function of 4.54 eV for SrGa₄ and Ga–O nearest across (its joined cell's furthest atom, of Ga, moved 0.85 Å)", "in the same DFT with SrGa₄ ending in Ga, Ga at 0.5 Å, Sr at 1.6 Å, Ga at 2.6 Å, which ranks 0.19 J/m² behind: electron barrier 2.80 eV, hole barrier 2.97 eV, dipole +1.90 eV and work of separation 0.62 J/m², with a bare work function of 4.25 eV for SrGa₄ and Ga–O nearest across (its joined cell's furthest atom, of Ga, moved 1.82 Å; less sure, for a rearranged joined cell)", "another pair of endings ties with the first, in this ranking or in the potential's alone, so its values could have come first"], "bonding": "shortest distance across 2.34 Å (Sr–O, the film's atom first); contacts within 1.17 times their covalent radii and 0.7 Å of both atoms' shortest: Sr–O 4.7 per nm² at 2.34–2.72 Å, Ga–Ba 3.9 per nm² at 3.23–3.83 Å, Sr–Ba 0.8 per nm² at 3.32 Å", "structure": {"cell_A": [[5.47, 10.478, 0.0], [-12.191, 0.0, 0.0], [0.0, 0.0, 44.8]], "symbols": "O Ba Ba O O Ti O O Ti O O Ba O Ba Ba O Ba O O Ti O O Ti O O Ba O Ba Ba O Ba O O Ti O O Ti O O Ba O Ba Ba O Ba O O Ti O O Ti O O Ba O Ba Ba O Ba O O Ti O O Ti O O Ba Ba O O Ba Ba O O Ti O O Ti O O Ba O Ba Ba O Ba O O Ti O O Ti O O Ba O Ba Ba O Ba O O Ti O O Ti O O Ba O Ba Ba O Ba O O Ti O O Ti O O Ba O Ba Ba O Ba O O Ti O O Ti O O Ba Ba O Ga Ga Ga Ga Sr Ga Ga Ga Ga Sr Ga Ga Ga Ga Sr Ga Ga Ga Ga Sr Ga Ga Ga Ga Sr Ga Ga Ga Ga Sr Ga Ga Ga Ga Sr Ga Ga Ga Ga Sr Ga Ga Ga Ga Sr Ga Ga Ga Ga Sr Ga Ga Ga Ga Sr Ga Ga Ga Ga Sr Ga Ga Ga Ga Sr Ga Ga Ga Ga Sr Ga Ga Ga Ga Sr", "substrate_atoms": 140, "positions_from_the_learned_potential_A": [[-5.71, 10.22, 6.56], [-4.85, 2.2, 6.63], [-4.84, 6.39, 7.75], [-3.56, 4.06, 7.81], [-1.21, 5.83, 7.96], [-5.13, 9.76, 8.17], [-0.72, 2.82, 8.05], [-3.64, 8.73, 8.4], [-1.85, 4.24, 8.48], [-4.09, 0.94, 8.87], [-6.44, 9.04, 9.21], [-1.46, 0.5, 9.1], [-4.71, 5.98, 10.2], [-4.68, 3.17, 10.29], [-2.03, 7.26, 10.16], [-2.01, 4.38, 10.27], [-5.21, 9.66, 11.52], [-0.12, 1.44, 11.61], [-2.56, 9.71, 11.66], [-5.0, 6.11, 11.97], [-3.05, 1.96, 12.07], [-6.41, 7.2, 12.31], [-1.64, 0.87, 12.42], [-5.3, 4.47, 12.72], [-3.46, 6.69, 12.77], [-1.89, 4.45, 12.9], [-5.36, 9.77, 14.02], [-4.84, 2.08, 14.1], [-1.88, 8.4, 14.11], [-1.36, 0.71, 14.19], [-4.83, 6.03, 15.31], [-3.26, 3.79, 15.45], [-1.42, 6.01, 15.49], [-5.08, 9.61, 15.79], [-0.31, 3.28, 15.9], [-3.67, 8.52, 16.14], [-1.72, 4.37, 16.25], [-4.15, 0.77, 16.55], [-6.62, 9.03, 16.59], [-1.47, 0.79, 16.73], [-4.72, 5.95, 17.85], [-4.61, 3.16, 17.93], [-2.11, 7.32, 17.94], [-2.0, 4.53, 18.02], [-5.25, 9.69, 19.14], [-0.1, 1.45, 19.27], [-2.57, 9.71, 19.32], [-5.0, 6.11, 19.62], [-3.05, 1.96, 19.73], [-6.33, 7.31, 19.95], [-1.62, 0.88, 20.04], [-5.38, 4.48, 20.42], [-3.46, 6.61, 20.43], [-1.81, 4.47, 20.52], [-4.76, 10.03, 21.8], [-4.82, 2.0, 21.62], [-2.06, 8.41, 21.71], [-1.23, 0.73, 21.79], [-4.91, 5.55, 22.92], [-2.93, 3.47, 22.72], [-1.26, 5.75, 23.35], [-4.9, 9.51, 23.52], [-1.01, 3.09, 24.94], [-4.11, 7.87, 23.57], [-2.08, 4.28, 24.08], [-4.49, 0.81, 23.91], [-6.67, 9.43, 23.91], [-1.89, 0.84, 24.22], [-2.48, 7.3, 25.36], [-3.42, 4.92, 25.15], [0.39, 10.22, 6.56], [-10.95, 2.2, 6.63], [1.26, 6.39, 7.75], [-9.66, 4.06, 7.81], [-7.3, 5.83, 7.96], [0.96, 9.76, 8.17], [-6.81, 2.82, 8.05], [2.45, 8.73, 8.4], [-7.94, 4.24, 8.48], [-10.18, 0.94, 8.87], [-0.35, 9.04, 9.21], [-7.56, 0.5, 9.1], [1.39, 5.98, 10.2], [1.42, 3.17, 10.29], [-8.13, 7.26, 10.16], [-8.11, 4.38, 10.27], [0.89, 9.66, 11.52], [-6.21, 1.44, 11.61], [3.54, 9.71, 11.66], [1.1, 6.11, 11.97], [-9.14, 1.96, 12.07], [-0.31, 7.2, 12.31], [-7.73, 0.87, 12.42], [0.79, 4.47, 12.72], [2.63, 6.69, 12.77], [-7.99, 4.45, 12.9], [0.73, 9.77, 14.02], [-10.94, 2.08, 14.1], [4.22, 8.4, 14.11], [-7.45, 0.71, 14.19], [1.27, 6.03, 15.31], [-9.35, 3.79, 15.45], [-7.51, 6.01, 15.49], [1.01, 9.61, 15.79], [-6.41, 3.28, 15.9], [2.42, 8.52, 16.14], [-7.82, 4.37, 16.25], [-10.25, 0.77, 16.55], [-0.52, 9.03, 16.59], [-7.57, 0.79, 16.73], [1.38, 5.95, 17.85], [1.48, 3.16, 17.93], [-8.2, 7.32, 17.94], [-8.1, 4.53, 18.02], [0.84, 9.69, 19.14], [-6.2, 1.45, 19.27], [3.53, 9.71, 19.32], [1.1, 6.11, 19.62], [-9.14, 1.96, 19.73], [-0.36, 7.1, 20.0], [-7.73, 0.88, 20.09], [0.89, 4.47, 20.46], [2.58, 6.77, 20.44], [-8.05, 4.46, 20.53], [0.48, 9.45, 21.79], [-10.84, 2.07, 21.78], [4.2, 8.41, 21.69], [-7.35, 0.92, 21.85], [1.28, 6.1, 23.02], [-9.15, 3.74, 22.98], [-7.46, 6.03, 22.9], [0.79, 9.54, 23.56], [-6.54, 3.94, 24.6], [2.36, 8.65, 23.88], [-8.09, 4.75, 24.02], [-9.5, 0.13, 24.72], [-0.64, 9.0, 24.61], [-7.2, 1.32, 24.47], [-7.84, 7.98, 25.44], [2.99, 5.75, 25.06], [-9.11, 2.09, 38.24], [1.78, 4.21, 37.84], [2.94, 6.34, 37.12], [0.83, 2.31, 36.3], [-8.28, 3.62, 35.29], [-9.9, 0.58, 34.39], [1.03, 2.82, 33.72], [2.16, 4.9, 32.78], [-7.51, 5.03, 32.2], [-9.09, 1.98, 31.24], [2.37, 5.28, 30.33], [-7.31, 5.38, 29.5], [1.41, 3.42, 28.76], [-8.25, 3.25, 28.05], [-5.24, 4.32, 26.74], [3.92, 8.37, 38.24], [-2.85, 0.02, 37.84], [-1.69, 2.15, 37.12], [1.68, 8.6, 36.3], [4.75, 9.9, 35.29], [3.14, 6.87, 34.39], [1.87, 9.11, 33.72], [-2.46, 0.7, 32.78], [0.06, 0.85, 32.27], [3.93, 8.28, 31.17], [-2.29, 1.07, 30.14], [0.28, 1.32, 29.73], [2.35, 9.6, 28.55], [4.79, 9.95, 28.09], [-9.97, 0.42, 27.1], [-0.7, 4.18, 38.24], [-2.0, 6.31, 37.84], [-0.84, 8.44, 37.12], [-2.95, 4.41, 36.3], [0.12, 5.71, 35.29], [-1.49, 2.68, 34.39], [-2.76, 4.91, 33.72], [-1.62, 6.99, 32.78], [0.9, 7.15, 32.25], [-0.72, 4.14, 31.24], [-1.5, 7.38, 30.21], [1.09, 7.52, 29.67], [-2.65, 5.51, 28.76], [-0.27, 5.79, 28.12], [2.6, 5.89, 27.36], [0.14, 10.47, 38.24], [-6.63, 2.12, 37.84], [-5.47, 4.25, 37.12], [-7.57, 0.22, 36.3], [-4.5, 1.52, 35.29], [-0.65, 8.96, 34.39], [-7.38, 0.72, 33.72], [-6.25, 2.8, 32.78], [-3.72, 2.94, 32.25], [0.17, 10.41, 31.18], [-6.14, 3.11, 30.13], [-3.64, 3.34, 29.65], [-6.94, 1.19, 28.51], [-4.36, 1.36, 27.97], [-1.37, 2.9, 27.31], [-4.48, 6.28, 38.24], [-5.79, 8.4, 37.84], [-10.1, 0.06, 37.12], [-6.73, 6.5, 36.3], [-3.66, 7.81, 35.29], [-5.27, 4.77, 34.39], [-6.54, 7.01, 33.72], [-5.4, 9.09, 32.78], [-2.87, 9.24, 32.24], [-4.56, 6.18, 31.27], [-5.26, 9.43, 30.15], [-2.65, 9.67, 29.61], [-6.27, 7.56, 28.48], [-3.77, 7.74, 28.32], [-0.29, 9.06, 27.18]], "relaxed_positions_A": [[-5.71, 10.22, 6.56], [-4.85, 2.2, 6.63], [-4.84, 6.39, 7.75], [-3.56, 4.06, 7.81], [-1.21, 5.83, 7.96], [-5.13, 9.76, 8.17], [-0.72, 2.82, 8.05], [-3.64, 8.73, 8.4], [-1.85, 4.24, 8.48], [-4.09, 0.94, 8.87], [-6.44, 9.04, 9.21], [-1.46, 0.5, 9.1], [-4.71, 5.98, 10.2], [-4.68, 3.17, 10.29], [-2.03, 7.26, 10.16], [-2.01, 4.38, 10.27], [-5.21, 9.66, 11.52], [-0.12, 1.44, 11.61], [-2.56, 9.71, 11.66], [-5.0, 6.11, 11.97], [-3.05, 1.96, 12.07], [-6.41, 7.2, 12.31], [-1.64, 0.87, 12.42], [-5.3, 4.47, 12.72], [-3.46, 6.69, 12.77], [-1.89, 4.45, 12.9], [-5.36, 9.77, 14.02], [-4.84, 2.08, 14.1], [-1.88, 8.4, 14.11], [-1.36, 0.71, 14.19], [-4.83, 6.03, 15.31], [-3.26, 3.79, 15.45], [-1.42, 6.01, 15.49], [-5.08, 9.61, 15.79], [-0.31, 3.28, 15.9], [-3.67, 8.52, 16.14], [-1.72, 4.37, 16.25], [-4.15, 0.77, 16.55], [-6.62, 9.03, 16.59], [-1.47, 0.79, 16.73], [-4.72, 5.95, 17.85], [-4.61, 3.16, 17.93], [-2.11, 7.32, 17.94], [-2.0, 4.53, 18.02], [-5.25, 9.69, 19.14], [-0.1, 1.45, 19.27], [-2.57, 9.71, 19.32], [-5.0, 6.11, 19.62], [-3.05, 1.96, 19.73], [-6.33, 7.31, 19.92], [-1.62, 0.88, 20.05], [-5.37, 4.48, 20.4], [-3.45, 6.63, 20.39], [-1.81, 4.48, 20.56], [-4.75, 10.03, 21.75], [-4.83, 2.0, 21.62], [-2.06, 8.41, 21.73], [-1.25, 0.74, 21.79], [-4.9, 5.55, 22.93], [-2.94, 3.45, 22.7], [-1.29, 5.72, 23.27], [-4.88, 9.52, 23.49], [-1.0, 3.08, 24.9], [-4.09, 7.88, 23.56], [-2.09, 4.26, 24.06], [-4.51, 0.79, 23.89], [-6.66, 9.45, 23.85], [-1.92, 0.83, 24.24], [-2.46, 7.26, 25.37], [-3.43, 4.91, 25.12], [0.39, 10.22, 6.56], [-10.95, 2.2, 6.63], [1.26, 6.39, 7.75], [-9.66, 4.06, 7.81], [-7.3, 5.83, 7.96], [0.96, 9.76, 8.17], [-6.81, 2.82, 8.05], [2.45, 8.73, 8.4], [-7.94, 4.24, 8.48], [-10.18, 0.94, 8.87], [-0.35, 9.04, 9.21], [-7.56, 0.5, 9.1], [1.39, 5.98, 10.2], [1.42, 3.17, 10.29], [-8.13, 7.26, 10.16], [-8.11, 4.38, 10.27], [0.89, 9.66, 11.52], [-6.21, 1.44, 11.61], [3.54, 9.71, 11.66], [1.1, 6.11, 11.97], [-9.14, 1.96, 12.07], [-0.31, 7.2, 12.31], [-7.73, 0.87, 12.42], [0.79, 4.47, 12.72], [2.63, 6.69, 12.77], [-7.99, 4.45, 12.9], [0.73, 9.77, 14.02], [-10.94, 2.08, 14.1], [4.22, 8.4, 14.11], [-7.45, 0.71, 14.19], [1.27, 6.03, 15.31], [-9.35, 3.79, 15.45], [-7.51, 6.01, 15.49], [1.01, 9.61, 15.79], [-6.41, 3.28, 15.9], [2.42, 8.52, 16.14], [-7.82, 4.37, 16.25], [-10.25, 0.77, 16.55], [-0.52, 9.03, 16.59], [-7.57, 0.79, 16.73], [1.38, 5.95, 17.85], [1.48, 3.16, 17.93], [-8.2, 7.32, 17.94], [-8.1, 4.53, 18.02], [0.84, 9.69, 19.14], [-6.2, 1.45, 19.27], [3.53, 9.71, 19.32], [1.1, 6.11, 19.62], [-9.14, 1.96, 19.73], [-0.37, 7.11, 19.97], [-7.73, 0.88, 20.1], [0.9, 4.46, 20.42], [2.6, 6.77, 20.4], [-8.07, 4.47, 20.56], [0.49, 9.51, 21.72], [-10.84, 2.07, 21.81], [4.2, 8.41, 21.7], [-7.36, 0.93, 21.86], [1.27, 6.1, 23.14], [-9.16, 3.77, 22.98], [-7.44, 6.01, 22.84], [0.79, 9.53, 23.5], [-6.51, 3.95, 24.55], [2.37, 8.64, 23.79], [-8.06, 4.77, 24.01], [-9.52, 0.17, 24.66], [-0.66, 8.96, 24.49], [-7.17, 1.32, 24.51], [-7.79, 8.03, 25.45], [3.07, 5.82, 25.05], [-9.12, 2.03, 38.21], [1.77, 4.15, 37.82], [2.93, 6.28, 37.1], [0.83, 2.25, 36.27], [-8.29, 3.56, 35.26], [-9.9, 0.52, 34.36], [1.02, 2.76, 33.7], [2.16, 4.84, 32.75], [-7.5, 5.0, 32.2], [-9.08, 1.96, 31.22], [2.37, 5.3, 30.31], [-7.29, 5.37, 29.48], [1.42, 3.43, 28.74], [-8.28, 3.28, 28.0], [-5.25, 4.34, 26.79], [3.92, 8.31, 38.21], [-2.85, -0.04, 37.82], [-1.69, 2.09, 37.1], [1.67, 8.54, 36.27], [4.74, 9.84, 35.26], [3.13, 6.81, 34.36], [1.86, 9.05, 33.7], [-2.47, 0.64, 32.75], [0.08, 0.83, 32.24], [3.94, 8.25, 31.17], [-2.27, 1.07, 30.14], [0.29, 1.34, 29.68], [2.34, 9.61, 28.54], [4.79, 9.96, 28.08], [-9.99, 0.41, 27.08], [-0.71, 4.12, 38.21], [-2.01, 6.25, 37.82], [-0.85, 8.38, 37.1], [-2.95, 4.35, 36.27], [0.12, 5.65, 35.26], [-1.5, 2.62, 34.36], [-2.76, 4.85, 33.7], [-1.63, 6.93, 32.75], [0.91, 7.11, 32.25], [-0.72, 4.1, 31.22], [-1.48, 7.4, 30.19], [1.08, 7.54, 29.65], [-2.58, 5.51, 28.73], [-0.19, 5.74, 28.05], [2.67, 5.97, 27.35], [0.14, 10.41, 38.21], [-6.64, 2.06, 37.82], [-5.48, 4.19, 37.1], [-7.58, 0.16, 36.27], [-4.51, 1.46, 35.26], [-0.65, 8.9, 34.36], [-7.39, 0.66, 33.7], [-6.25, 2.74, 32.75], [-3.71, 2.91, 32.23], [0.18, 10.38, 31.18], [-6.11, 3.13, 30.13], [-3.6, 3.33, 29.6], [-6.94, 1.23, 28.5], [-4.38, 1.36, 27.93], [-1.36, 2.86, 27.29], [-4.49, 6.22, 38.21], [-5.79, 8.34, 37.82], [-10.1, -0.0, 37.1], [-6.74, 6.44, 36.27], [-3.66, 7.75, 35.26], [-5.28, 4.71, 34.36], [-6.55, 6.95, 33.7], [-5.41, 9.03, 32.75], [-2.86, 9.19, 32.22], [-4.53, 6.14, 31.24], [-5.23, 9.45, 30.15], [-2.65, 9.67, 29.54], [-6.27, 7.57, 28.49], [-3.77, 7.7, 28.29], [-0.31, 9.02, 27.19]], "largest_force_eV_per_A": 0.031}, "notes_on_the_results": {"warnings": ["Ba₂TiO₄'s bare levels, and so the dipole, are those of its partly filled plane, and may be far from a real surface's. So may the line-up, where the crystals hardly bond.", "The joined cell has rearranged, moving an atom of O in Ba₂TiO₄ by 1.8 Å, and another search could end elsewhere."]}, "run_times": ["structure search with the learned potential PET-MAD and D3 (215 atoms): 674 s on 16 vCPUs (AMD EPYC).", "r²SCAN+rVV10 potentials and edges of a bulk crystal in our DFT code (28 atoms): 15 s on 16 vCPUs (AMD EPYC).", "HSE06 band edges of a bulk crystal in our DFT code (28 atoms): 9 s on 60 vCPUs (AMD EPYC).", "r²SCAN+rVV10 relaxation of a slab in our DFT code (215 atoms): 4,738 s on 16 vCPUs (Intel Xeon).", "r²SCAN+rVV10 single point of a slab in our DFT code, 3 runs (215 atoms): 452 to 581 s each on 60 vCPUs (AMD EPYC).", "r²SCAN+rVV10 relaxation of a slab in our DFT code, 6 runs (75 to 215 atoms): 83 to 1,952 s each on 16 vCPUs (AMD EPYC, Intel Xeon).", "r²SCAN+rVV10 single point of a slab in our DFT code, 4 runs (75 to 140 atoms): 192 to 474 s each on 16 vCPUs (Intel Xeon)."]}